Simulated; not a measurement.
{"property": "segregation of a dopant, solute or vacancy to a planar fault", "host": "Cu", "host_structure": "fcc", "fault": "top of the slip by 1/6[1 1 -2] on (1 1 1)", "guest": "Mo on a site of Cu", "series": ["Guests on sites of Cu at the top of the slip by 1/6[1 1 -2] on (1 1 1) in fcc Cu"], "definition": "A segregation energy is that of the cell with the guest at a site, less that with it at the reference, 11.4 Å from the fault's middle. A negative one means that the fault binds the guest. The crystal has slipped by 0.53 of the vector, where its energy is highest, so a negative one lowers the barrier to slip.", "method": "r²SCAN, with plane waves and PAW, in a fixed periodic cell of 132 sites, in which the faults lie 23 Å apart and the guest 8.8 Å from its images. The learned potential PET-MAD, which knows no charge, relaxed 15 starts, with the guest or its neighbours pushed off each site. r²SCAN relaxed every atom, from each ideal site, keeping each start's symmetry, with each atomic plane's centre held sideways. The plane waves faded out smoothly about a cutoff of 450 eV, with Gaussian smearing of 0.2 eV, and energies are taken to zero width. It was relaxed on 4×4×1 k-points, and its energy is on 7×7×2. The DFT code's search for lower electronic states ran on each final structure, on the coarser mesh, and included magnetic ones. PBEsol and RPBE repeated the main sites as single points on r²SCAN's structures, at 360 and 360 eV. The structures were scaled by 0.997 for PBEsol and 1.027 for RPBE, which brings the pure host to that functional's own volume. There is no spin–orbit coupling, and no vibration or temperature. Neighbours are listed out to 3.08 Å, or to 1.22 times the nearest one's distance if that is more.", "known_errors": "These segregation energies haven't been checked against measurements. Wider or longer cells, or denser k-meshes, moved the energies of ten substitutional solutes in nonmagnetic elemental metals by 0.005 eV (5%) on average, and at most by 0.02. Larger cells weren't tried in compounds. A search with three times the starts and no symmetry changed one of 13 cases drawn at random, none of them an interstitial, by over 0.01 eV. That was Ni in TiN, by 0.06, which can leave its site in several directions. A metal's expansion is an estimate, corrected by the finer mesh's stress and a guessed stiffness, and can differ by 0.05 Å from its relaxed structure's.", "segregation_energy_on_the_site_nearest_the_fault's_middle_eV": {"r2SCAN": -0.004, "PBEsol": -0.006, "RPBE": 0.013}, "agreement": "A method is within 0.01 of zero, so the sign is unsure. They span 0.019, or 248% of their mean size.", "lowest_site_near_the_fault": {"height_ang": -5.19, "segregation_energy_eV": {"r2SCAN": -0.007, "PBEsol": -0.008, "RPBE": -0.005}}, "sites": [{"height_ang": -1.06, "segregation_energy_eV": {"r2SCAN": -0.004, "PBEsol": -0.006, "RPBE": 0.013}, "r2SCAN": {"without_the_guest": {"neighbours_ang": "2 Cu at 2.471, 9 Cu at 2.529, 1 Cu at 3.018, 1 Cu at 3.081", "bader_charge_e": 0.0}, "neighbours_ang": "2 Cu at 2.524, 2 Cu at 2.559, 2 Cu at 2.566, 2 Cu at 2.590, 2 Cu at 2.595, 1 Cu at 2.608, 1 Cu at 2.978, 1 Cu at 3.002", "move_off_the_site_ang": 0.05, "bader_charge_e": 0.57, "segregation_on_the_coarser_mesh_eV": 0.004}}, {"height_ang": -3.13, "segregation_energy_eV": {"r2SCAN": -0.005, "PBEsol": -0.006, "RPBE": 0.001}, "r2SCAN": {"without_the_guest": {"neighbours_ang": "12 Cu at 2.529", "bader_charge_e": 0.0}, "neighbours_ang": "6 Cu at 2.567, 2 Cu at 2.572, 4 Cu at 2.579", "move_off_the_site_ang": 0.01, "bader_charge_e": 0.57, "segregation_on_the_coarser_mesh_eV": -0.007}}, {"height_ang": -5.19, "segregation_energy_eV": {"r2SCAN": -0.007, "PBEsol": -0.008, "RPBE": -0.005}, "r2SCAN": {"without_the_guest": {"neighbours_ang": "12 Cu at 2.528", "bader_charge_e": 0.0}, "neighbours_ang": "6 Cu at 2.568, 6 Cu at 2.576", "move_off_the_site_ang": 0.0, "bader_charge_e": 0.56, "segregation_on_the_coarser_mesh_eV": 0.005}}, {"height_ang": -9.32, "segregation_energy_eV": {"r2SCAN": -0.001}, "r2SCAN": {"without_the_guest": {"neighbours_ang": "12 Cu at 2.528", "bader_charge_e": 0.0}, "neighbours_ang": "6 Cu at 2.568, 6 Cu at 2.575", "move_off_the_site_ang": 0.0, "bader_charge_e": 0.56, "segregation_on_the_coarser_mesh_eV": 0.001}}, {"height_ang": -11.39, "role": "the reference", "stands_at_eV": 0.0, "r2SCAN": {"without_the_guest": {"neighbours_ang": "12 Cu at 2.528", "bader_charge_e": 0.0}, "neighbours_ang": "6 Cu at 2.568, 6 Cu at 2.576", "move_off_the_site_ang": 0.0, "bader_charge_e": 0.56}}], "change_in_the_fault's_energy_for_each_percent_of_those_sites_mJ_per_m2": {"about": "It's an estimate for dilute guests spread at random, with no segregation. One part sums the energies on the 6 atomic planes of Cu nearest the fault, and is uncertain by about 0.9, from the reference alone. The other is from the fault's own stress, as each per cent changes the lattice by +0.162%, taken as alike along all axes.", "r2SCAN": 0.4, "its_parts": {"from_the_sites": -0.9, "from_the_lattice": 1.3}}, "relaxation_volume_at_the_reference_from_the_cell's_pressure_r2SCAN_ang3": 5.6, "clean_fault_r2SCAN": {"energy_mJ_per_m2": 187, "expansion_along_the_normal_ang": 0.06, "volume_for_each_site_ang3": 11.46}, "perfect_crystal_r2SCAN": {"space_group": "Fm-3m (225)", "unstrained_cell_to_which_the_indices_refer": {"a_ang": 3.576, "b_ang": 3.576, "c_ang": 3.576, "alpha": 90.0, "beta": 90.0, "gamma": 90.0}, "bulk_modulus_at_fixed_shape_and_sites_GPa": 162}, "structures_r2SCAN": {"about": "The atoms are those nearest the guest, in Å from it, with z along the fault's normal.", "cell_ang": [[7.585, -4.379, 0.0], [0.0, 8.759, 0.0], [-0.594, -0.343, 22.775]], "at_a_height_of_-1.06_ang": ["Mo 0.000 0.000 0.000", "Cu -0.634 1.140 2.161", "Cu 0.671 -1.119 2.161", "Cu 1.270 -2.221 -0.022", "Cu -1.289 2.210 -0.022", "Cu 1.268 2.230 -0.059", "Cu 2.565 -0.016 -0.059", "Cu -1.313 -2.232 -0.051", "Cu -2.589 -0.021 -0.051", "Cu -0.017 1.470 -2.138", "Cu 1.265 -0.749 -2.138", "Cu -1.292 -0.746 -2.139", "Cu -1.853 -1.070 2.071", "Cu 1.894 1.094 2.056", "Cu 2.505 1.446 -2.116", "Cu -0.013 -2.915 -2.106", "Cu -2.531 1.446 -2.106", "Cu -0.596 -3.268 2.087", "Cu -3.128 1.117 2.087", "Cu 3.179 -1.086 2.085", "Cu 0.649 3.296 2.085", "Cu -0.611 -0.353 4.174", "Cu 3.767 2.175 -0.048", "Cu -1.883 3.321 2.096", "Cu 1.934 -3.292 2.096", "Cu -0.016 4.378 -0.043", "Cu 3.784 -2.203 -0.043", "Cu -1.274 3.651 -2.114", "Cu 2.525 -2.929 -2.114", "Cu 3.791 -0.748 -2.122"], "at_the_reference": ["Mo 0.000 0.000 0.000", "Cu 1.284 2.224 0.000", "Cu 2.568 0.000 0.000", "Cu -1.284 -2.224 0.000", "Cu 1.284 -2.224 0.000", "Cu -2.568 0.000 0.000", "Cu -1.284 2.224 0.000", "Cu -1.285 -0.742 -2.105", "Cu 1.285 0.742 2.105", "Cu -1.286 0.743 2.105", "Cu 0.000 1.485 -2.105", "Cu 0.000 -1.485 2.105", "Cu 1.286 -0.743 -2.105", "Cu -2.521 -1.456 2.068", "Cu 2.521 1.456 -2.068", "Cu 2.521 -1.455 2.068", "Cu -0.001 -2.911 -2.068", "Cu 0.001 2.911 2.068", "Cu -2.521 1.455 -2.068", "Cu 3.793 2.190 0.000", "Cu 0.000 4.379 0.000", "Cu 3.793 -2.190 0.000", "Cu 3.803 -0.737 -2.075", "Cu -2.539 2.925 2.075", "Cu -1.263 3.661 -2.075", "Cu -1.264 -3.662 2.075", "Cu 1.264 3.662 -2.075", "Cu 1.263 -3.661 2.075", "Cu 2.539 -2.925 -2.075", "Cu -3.803 0.737 2.075"]}, "run_times": ["r²SCAN relaxation of the perfect crystal, in the DFT code (1 atoms): 12 s on 8 vCPUs (AMD EPYC).", "r²SCAN single points of the perfect crystal, in the DFT code (11 atoms): 170 s on 8 vCPUs (AMD EPYC).", "r²SCAN relaxations and single points along a slip, in the DFT code, 2 runs (11 atoms): 108 to 1,056 s each on 16 vCPUs (AMD EPYC).", "a search of a guest's sites and forms on the learned potential PET-MAD (132 atoms): 46 s on 16 vCPUs (Intel Xeon).", "r²SCAN runs of the wide cell without a guest, in the DFT code, 2 runs (132 atoms): 115 to 477 s each on 16 vCPUs (AMD EPYC).", "r²SCAN relaxation and single point of a guest at one site, in the DFT code, 5 runs (132 atoms): 957 to 1,912 s each on 16 vCPUs (AMD EPYC).", "PBEsol search for the perfect crystal's volume, in the DFT code (1 atoms): 4 s on 8 vCPUs (AMD EPYC).", "PBEsol single points on r²SCAN's structures, in the DFT code, 4 runs (132 atoms): 383 to 482 s each on 16 vCPUs (AMD EPYC).", "RPBE search for the perfect crystal's volume, in the DFT code (1 atoms): 6 s on 8 vCPUs (AMD EPYC).", "RPBE single points on r²SCAN's structures, in the DFT code, 4 runs (132 atoms): 367 to 712 s each on 16 vCPUs (AMD EPYC)."]}